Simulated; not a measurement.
{"material": "amorphous Si₄₇Mg₃₁Y₂₂ oxide", "family": "silicate, aluminate and oxynitride glasses", "design": {"Al": 0, "Mg": 31, "Sr": 0, "La": 0, "Y": 22, "Sc": 0, "Ta": 0, "Ti": 0, "nitrogen": 0}, "nominal_atomic_percent": {"Si": 18.22, "Mg": 12.02, "Y": 8.53, "O": 61.24}, "method": "One small cell of this glass, which a learned potential quenched from the melt. r²SCAN in the DFT code relaxed the atoms without spin, in a cell whose volume the potential had set, and HSE06 was run on the result. A gap lies between a cell's highest filled and lowest empty levels at Γ, so tail and defect states count. The formation energy is from the elements' crystals and O₂ and N₂ molecules, with no correction. The quench is many orders of magnitude faster than any real melt's, and the glass has no hydrogen or pores, so a deposited film may be denser or lighter. This composition may crystallise or unmix when it is really melted.", "check_against_measurements": "None of these values has been checked against measurements.", "atoms_in_the_cell": {"Mg": 10, "O": 49, "Si": 15, "Y": 6}, "shows_crystalline_order": false, "formation_energy_ev_per_atom": -3.119, "r2scan_gap_ev": 4.673, "hse06_gap_ev": 5.773, "relaxation": {"converged": true, "steps": 6, "energy_change_ev": -0.099, "largest_force_left_ev_per_angstrom": 0.058}, "structure_from_the_learned_potential": {"cubic_cell_side_angstrom": 10.096, "positions_angstrom": {"Mg": [[2.247, 7.772, 7.146], [1.167, 3.634, 0.175], [8.413, 7.149, 5.569], [4.316, 9.238, 8.24], [8.987, 6.73, 1.17], [6.481, 6.411, 3.007], [0.16, 1.301, 4.385], [4.515, 6.052, 7.564], [1.223, 8.427, 4.406], [3.9, 3.622, 9.592]], "O": [[6.385, 6.742, 5.041], [7.67, 2.288, 7.651], [7.562, 6.013, 8.799], [5.868, 8.094, 8.993], [0.484, 7.884, 0.783], [1.134, 4.334, 5.809], [3.126, 7.723, 1.342], [3.125, 8.185, 3.992], [0.029, 0.099, 8.39], [7.617, 9.27, 4.808], [7.889, 9.919, 2.11], [3.881, 1.054, 2.118], [1.899, 5.303, 3.444], [3.809, 3.416, 3.296], [7.333, 0.855, 9.791], [7.988, 3.049, 2.287], [2.788, 4.54, 1.048], [6.962, 5.834, 1.213], [8.045, 8.136, 7.303], [5.8, 0.209, 6.863], [4.186, 7.915, 6.748], [2.62, 2.215, 0.021], [5.393, 8.226, 2.709], [4.304, 1.168, 4.687], [9.706, 2.285, 0.449], [6.836, 4.431, 4.07], [2.729, 0.649, 7.421], [5.135, 5.143, 9.334], [4.291, 5.944, 2.843], [0.682, 4.113, 8.326], [9.586, 4.806, 0.896], [1.828, 1.725, 3.683], [1.835, 9.967, 0.804], [9.944, 9.583, 3.647], [8.129, 8.274, 10.04], [8.326, 7.449, 3.033], [0.253, 1.452, 6.347], [3.116, 3.505, 7.651], [7.372, 3.607, 9.941], [4.338, 0.06, 9.994], [5.306, 2.421, 8.835], [9.527, 4.511, 3.834], [2.495, 8.248, 8.988], [1.119, 9.069, 6.251], [8.509, 2.371, 4.824], [8.078, 5.18, 6.184], [5.379, 4.594, 6.413], [2.52, 5.932, 7.378], [0.293, 6.746, 4.996]], "Si": [[6.571, 5.186, 5.543], [6.624, 5.223, 9.882], [3.158, 0.864, 0.657], [1.961, 8.339, 0.385], [7.41, 7.656, 8.708], [8.739, 3.459, 0.935], [1.144, 0.326, 7.197], [0.7, 5.277, 4.5], [1.905, 4.48, 7.315], [8.414, 9.058, 3.373], [6.856, 2.183, 9.05], [3.398, 1.82, 3.493], [3.172, 4.727, 2.587], [3.889, 7.555, 2.732], [8.2, 3.555, 3.789]], "Y": [[9.275, 3.452, 6.832], [9.524, 0.012, 0.389], [8.029, 0.204, 6.791], [6.171, 9.332, 0.82], [4.443, 2.028, 6.754], [5.175, 8.959, 5.166]]}}, "structure_relaxed_by_dft": {"cubic_cell_side_angstrom": 10.096, "positions_angstrom": {"Mg": [[2.233, 7.766, 7.156], [1.171, 3.621, 0.179], [8.448, 7.181, 5.599], [4.333, 9.154, 8.29], [9.026, 6.728, 1.183], [6.506, 6.441, 3.006], [0.147, 1.328, 4.359], [4.467, 5.985, 7.531], [1.253, 8.435, 4.41], [3.892, 3.627, 9.584]], "O": [[6.405, 6.784, 5.053], [7.651, 2.266, 7.641], [7.543, 6.022, 8.813], [5.881, 8.106, 9.053], [0.491, 7.885, 0.764], [1.094, 4.31, 5.798], [3.122, 7.728, 1.353], [3.16, 8.167, 4.009], [10.096, 0.052, 8.396], [7.709, 9.226, 4.856], [7.882, 9.958, 2.164], [3.858, 1.027, 2.125], [1.915, 5.286, 3.445], [3.833, 3.406, 3.273], [7.332, 0.856, 9.77], [7.999, 3.07, 2.266], [2.785, 4.556, 1.038], [6.973, 5.802, 1.233], [8.042, 8.124, 7.359], [5.778, 0.165, 6.879], [4.19, 7.88, 6.768], [2.625, 2.224, 0.025], [5.406, 8.21, 2.706], [4.26, 1.151, 4.697], [9.712, 2.286, 0.436], [6.84, 4.486, 4.054], [2.668, 0.656, 7.424], [5.122, 5.15, 9.346], [4.305, 5.939, 2.829], [0.677, 4.074, 8.312], [9.605, 4.812, 0.847], [1.814, 1.783, 3.675], [1.834, 9.97, 0.779], [9.984, 9.587, 3.608], [8.137, 8.265, 0.001], [8.343, 7.467, 3.014], [0.179, 1.4, 6.335], [3.132, 3.541, 7.628], [7.374, 3.614, 9.912], [4.334, 0.07, 9.978], [5.292, 2.423, 8.84], [9.518, 4.592, 3.775], [2.518, 8.245, 8.985], [1.099, 9.052, 6.257], [8.544, 2.442, 4.788], [8.099, 5.201, 6.173], [5.404, 4.626, 6.395], [2.464, 5.931, 7.364], [0.318, 6.76, 4.991]], "Si": [[6.588, 5.227, 5.54], [6.609, 5.234, 9.89], [3.156, 0.868, 0.648], [1.975, 8.34, 0.378], [7.412, 7.658, 8.768], [8.744, 3.474, 0.899], [1.095, 0.305, 7.192], [0.706, 5.281, 4.492], [1.88, 4.471, 7.297], [8.449, 9.062, 3.38], [6.837, 2.189, 9.036], [3.388, 1.82, 3.489], [3.187, 4.722, 2.577], [3.903, 7.547, 2.727], [8.205, 3.625, 3.758]], "Y": [[9.255, 3.434, 6.834], [9.542, 10.095, 0.404], [8.026, 0.169, 6.848], [6.163, 9.373, 0.844], [4.373, 1.958, 6.772], [5.17, 8.913, 5.183]]}}, "run_times": ["a learned potential's quench at 7 K/ps in LAMMPS, 4 melts to a run, 4 runs (400 atoms): 3,030 to 3,081 s each on 4 vCPUs (AMD EPYC).", "a learned potential's quench of 6 small cells in LAMMPS (80 atoms): 273 s on 4 vCPUs (AMD EPYC).", "r²SCAN relaxation, 6 runs (80 atoms): 16 to 39 s each on 16 vCPUs (AMD EPYC, Intel Xeon).", "r²SCAN single point, 6 runs (80 atoms): 5 to 9 s each on 16 vCPUs (AMD EPYC).", "HSE06 single point, 6 runs (80 atoms): 11 to 26 s each on 16 vCPUs (AMD EPYC, Intel Xeon)."]}